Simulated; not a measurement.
{"formula": "CmIrO4", "space_group": "P2_1/c", "property": "plasma frequency and Fermi velocity", "method": {"name": "r²SCAN", "program": "The DFT code and BoltzTraP2 26.3.1", "known_error": "In our tests on 28 metals, its plasma frequencies missed the measured ones by 13% in the median and were mostly too high, most of all in the magnets Fe and FeSn, at 1.7 and 2.6 times the measured."}, "notes": ["BoltzTraP2 interpolated the bands from 1425 irreducible k-points. The sums over the Fermi surface are at 300 K, without spin–orbit coupling. The plasma frequency is Drude's, unscreened. All electrons are taken to have one mean free path λ, which isn't calculated. Correlations that make electrons heavier are left out.", "In reality an actinide's 5f bands are much changed by spin–orbit coupling and by correlation, which are left out, so these figures are only a rough guide wherever those bands reach the Fermi level.", "These are the figures of the magnetic order that is given, and can change much with that order.", "The remaining notes are on the crystal's structure and ground state.", "Nearly all the compounds of Cm from which the hull is built are copies of like elements' compounds, so a missing competing phase is likelier than usual.", "Without a U, r²SCAN can turn an insulating oxide or halide with moments into a metal.", "The magnetic orders were compared without spin–orbit coupling, which is strong on Ir, and can change which is lowest.", "r²SCAN can give a metal moments that are too large, or that the real one lacks, and can choose the wrong order."], "values": {"plasma_frequency_eV": 1.03, "rms_fermi_velocity_1e5_m_per_s": 1.35, "resistivity_times_mean_free_path_1e-16_ohm_m2": 67.3, "lowest_plasma_frequency_eV": 0.81, "highest_plasma_frequency_eV": 1.23, "resistivity_times_mean_free_path_along_best_axis_1e-16_ohm_m2": 52.1, "resistivity_times_mean_free_path_along_worst_axis_1e-16_ohm_m2": 97.0, "spin_polarisation_of_current_percent": 100}, "structure": {"cell": {"a": 7.559, "b": 5.438, "c": 7.502, "beta": 99.89}, "sites": [["Cm", "4e", 0.16, 0.2229, 0.3977], ["Ir", "4e", 0.3379, 0.729, 0.2014], ["O", "4e", 0.1128, 0.527, 0.1755], ["O", "4e", 0.1828, 0.0047, 0.1268], ["O", "4e", 0.333, 0.6338, 0.948], ["O", "4e", 0.4412, 0.0906, 0.7974]], "relaxed_in": "r²SCAN", "starting_structure": "a guess, made by putting other elements into another crystal's structure, with its cell estimated from like compounds, by learned potentials and a fit to DFT's volumes"}, "ground_state": {"method": "r²SCAN", "program": "dft", "energy_above_hull_meV_per_atom": 15, "magnetic_order": "ferrimagnetic"}, "notes_on_the_results": {"notes": ["The plasma frequency is 1.23 eV along b, 1.00 at 16° from c and 0.81 at 16° from the normal to the bc plane, with a root mean square of 1.03.", "The resistivity times λ is 52.1 × 10⁻¹⁶ Ω m² along b, 66.4 at 20° from c and 97.0 at 20° from [101], with a harmonic mean of 67.3.", "The mean plasma frequency is 1.03 eV for the majority spin and 0.05 eV for the minority spin, which add in squares. In these sums the two spins have 0.28 and 0.00 states per eV and atom. With one relaxation time, the current's spin polarisation is 100%, in favour of the majority spin.", "The remaining notes are on the crystal's structure and ground state.", "Spin–orbit coupling takes the ground state's density of states at the Fermi level from 0.29 to 0.41 per eV per atom."]}, "run_times": {"this_property": ["r²SCAN single point with band energies, 15 runs (24 atoms, 336 k-points, spin-polarised): from 1.7 min (bands at 160 k-points) to 5.7 min (bands at 285 k-points) on 16 vCPUs, summing to 55 min.", "BoltzTraP2, band interpolation and Boltzmann transport, 4 runs (24 atoms): from 3 s (13 bands, 78 irreducible k-points) to 10 s (14 bands, 1,425 irreducible k-points) on 4 vCPUs (AMD EPYC), summing to 21 s.", "Together these used 15 vCPU-hours."]}}